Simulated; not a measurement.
{"series": "Thermal ALD from TiCl4 and Al(CH3)3 and then H2", "what_changes": "the film or its face", "about": "These values are gathered from the members' own records, and the series may have further members that aren't given here. A pair of members is compared in the methods that have both. The methods disagree on it if two put it in opposite orders, each by more than any stated margin, and it's otherwise too close to tell if one is within that margin. Signs are counted likewise. A percentage is null where the mean size is within the margin. Agreement between methods doesn't show that they're right.", "quantities": [{"quantity": "the width of the film's window of self-limited growth up to 400 °C, in K (25 for each temperature in it)", "methods_and_checks": ["Our own mean-field simulations of thermal ALD on one face of the film, every 25 °C from 50 to 650 °C, with rate constants from plane-wave DFT: rev-vdW-DF2's structures and vibrations, and each functional's single points. Doses are 10 Pa of the precursor for 2 s and 100 Pa of each co-reactant for 10 s. optB88-vdW is close kin to rev-vdW-DF2, and RPBE has no dispersion, which can give a molecule a false barrier to landing. The model has only the film's own surface and buries free carbon only where a quantity says so, so it can miss the decomposition that ends a real window. It assumes that by-products never return, so that an uphill cycle can run, that a dose of Si or B limits itself, and that just one layer of a compound film can react in a cycle, and mixes freely. It also assumes that H and a co-reactant's own species don't crowd the precursor's, though in DFT's layers they do. Many windows rest on that, so a note gives rev-vdW-DF2's value with shared crowding where it differs. Each cycle has its own list of steps, whose choice can change a carbon-bearing precursor's growth hundreds of times, and decide whether there is any. A full layer can jam, since a step's products need their whole size in it, which can give a false lack of growth. Growth can be very sensitive to those sizes: making one residue 7% smaller cut one cycle's a hundredfold, and giving fragments that differ only in H their own sizes, in place of one, moved some onsets by over 200 K, in several functionals alike. Growth counts as the film's where it's near its composition, the precursor doesn't go on depositing with its residues, and no one foreign solid stays favoured, with over one atom a nm² of its foreign elements on the face, through all the doses (in unlimited growth, the precursor's) of the last cycle, or of most of the last ones where they swing. One usually is after some dose, so a real film may be impure. Growth doesn't count as self-limited where a longer dose of the precursor, or of a co-reactant with Al or Zn, was found to raise the deposit steeply, to several layers. All four functionals put every checked deposition from a halide, a carbonyl or RuO4 too far uphill, by about half of its enthalpy's mean size, so a lack of growth, or etching, may be false even where they agree. This model missed our pass mark against published processes (70% of each outcome right, and temperatures within 50 K, better than guessing their median and 75% in order). So did an earlier version, whose cases guided its changes. It ran at its own doses, on flat faces, and is fitted to no case, but wasn't built blind to any. Growth counted, self-limited or not, at any temperature that the paper tried, unless one foreign solid stayed favoured. The figures are rev-vdW-DF2's. Its new cases are too few for a pass. Of 6 processes that grew the metal, it grew it in 3, but all of those are just old cases with one more dose. In 6 that grew an oxide or a nitride, it grew no metal, but nothing else either. For 7 precursors, its temperatures of decomposition were a mean 219 K from the published ones (42% of the absolute temperature; +162 K with its sign), or 120 K (23%; +40 K) if their carbon can become graphite, against 85 K for guessing their median. Many of the published ones are only upper bounds, and one is disputed. On the old cases, which are no test of the changes, it grew the metal in 19 of the 24 that did (RPBE in 4, and rev-vdW-DF2 in 2 if every adsorbate crowds every other), and wrongly in 3 of the 11 that didn't. It was off by 78 K (16%; +58 K) in 18 lowest reported temperatures of growth, against 47 K for guessing, and by 267 K (50%; +255 K) in 8 of decomposition, or 126 K (24%; +37 K) with graphite, against 86 K. Temperatures outside 50 to 650 °C count as those ends, and without graphite 9 of the 15 precursors didn't decompose below 650 °C. Most of the processes that grew the metal burn the ligands of Ru, Rh or Ir, and none confirms the model's growth from a chloride, or of a silicide or an aluminide. The model also missed our pass mark on published processes for Co, Cu, Ni, Pt, W and four nitrides, with no silicide or aluminide among them. They were listed beforehand, but the model was then changed after runs on closely related cycles, and a few weren't calculated. In rev-vdW-DF2 it grew the metal in 13 of 15 that did (7 if every adsorbate crowds every other, and 4 in RPBE), though two of those were only a Cu precursor's own decomposition. The count stayed at 13 until more of nitrogen's steps were added, which made it 14, but that came after these results had been seen, so the gain is no test. It grew the metal in just 2 of 12 more that had been set aside as poorer tests. It grew a conducting nitride in 2 of 10 that did, and only from 450 °C. Of 28 that gave an oxide, another nitride or nothing, it wrongly grew the conductor in 11 (4 with that crowding), and nothing in 14. With O₂ or O₃ as the only co-reactant, all 12 processes of Co, Cu, Ni and W really gave oxides, but it gave the metal in 7. It was off by a mean 122 K (23% of the absolute temperature; +89 K with its sign) in 11 lowest reported temperatures of growth, most of all on the nitrides, against 79 K for guessing their median. In 11 temperatures of decomposition, many only bounds and none on Cu or Ni, it was off by 264 K (51%; +264 K), or 135 K (26%; +84 K) with graphite, against 66 K. Those figures count as 650 °C the 2 that didn't grow below that, and the 7 that didn't decompose (1 with graphite)."], "members": [{"member": "Al₃Ti(110)", "note": "TiCl3 leaves as fast as its vapour pressure in the model allows at 175 to 225 °C in rev-vdW-DF2; 200 to 275 °C in r²SCAN+rVV10; 225 to 275 °C in optB88-vdW. That rate is an upper bound, and the pressure can be several powers of ten off, so any etching, onset or end of growth there is unsure. In rev-vdW-DF2 at 250 to 400 °C a dose converts or removes nearly all of the main solid in the one layer within reach, so with a deeper reach it might go on. Near or below the simulated amounts of C*, DFT's layers rebuild the face or react, so their saturation is unsure, and a real face may go on reacting.", "rev-vdW-DF2": 0.0, "r²SCAN+rVV10": 0.0, "optB88-vdW": 0.0, "RPBE": 0.0}, {"member": "γ-TiAl(110)", "note": "TiCl3 leaves as fast as its vapour pressure in the model allows at 175 to 200 °C in rev-vdW-DF2; 200 and 250 to 275 °C in r²SCAN+rVV10; 225 °C in optB88-vdW. That rate is an upper bound, and the pressure can be several powers of ten off, so any etching, onset or end of growth there is unsure. At 350 to 375 °C in r²SCAN+rVV10; 350 °C in optB88-vdW the cycles don't settle, but swing, and their mean is given. Such swings need the model's uniform layer, and may not be real. Up to 400 °C the film is etched as TiCl3 in only some functionals (375 °C in r²SCAN+rVV10; 125 to 400 °C in RPBE), so that may be their error. At 125 °C that gas's vapour pressure is about 1e-8 Pa in rev-vdW-DF2, 1e-9 Pa in r²SCAN+rVV10, 1e-10 Pa in optB88-vdW and 1e8 Pa in RPBE. Near or below the simulated amounts of C* and Cl*, DFT's layers rebuild the face or react, so their saturation is unsure, and a real face may go on reacting.", "rev-vdW-DF2": 0.0, "r²SCAN+rVV10": 0.0, "optB88-vdW": 0.0, "RPBE": 0.0}], "agreement": {"margin": 25.0, "all methods but RPBE": {"on_each_member's_sign": {"agree": 0, "disagree": 0, "too_close_to_tell": 2}, "on_each_pair's_order": {"agree": 0, "disagree": 0, "too_close_to_tell": 1}}, "all methods": {"on_each_member's_sign": {"agree": 0, "disagree": 0, "too_close_to_tell": 2}, "on_each_pair's_order": {"agree": 0, "disagree": 0, "too_close_to_tell": 1}}, "r²SCAN+rVV10 against rev-vdW-DF2": {"on_each_member's_sign": {"agree": 0, "disagree": 0, "too_close_to_tell": 2}, "on_each_pair's_order": {"agree": 0, "disagree": 0, "too_close_to_tell": 1}, "mean_difference": 0.0, "mean_absolute_difference_as_percent_of_the_mean_size": null, "mean_absolute_difference_in_changes_between_members_as_percent_of_their_mean_size": null}, "optB88-vdW against rev-vdW-DF2": {"on_each_member's_sign": {"agree": 0, "disagree": 0, "too_close_to_tell": 2}, "on_each_pair's_order": {"agree": 0, "disagree": 0, "too_close_to_tell": 1}, "mean_difference": 0.0, "mean_absolute_difference_as_percent_of_the_mean_size": null, "mean_absolute_difference_in_changes_between_members_as_percent_of_their_mean_size": null}, "RPBE against rev-vdW-DF2": {"on_each_member's_sign": {"agree": 0, "disagree": 0, "too_close_to_tell": 2}, "on_each_pair's_order": {"agree": 0, "disagree": 0, "too_close_to_tell": 1}, "mean_difference": 0.0, "mean_absolute_difference_as_percent_of_the_mean_size": null, "mean_absolute_difference_in_changes_between_members_as_percent_of_their_mean_size": null}}}]}